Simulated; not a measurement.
{"formula": "Tl4RhSbCl12", "space_group": "P4/mmm", "property": "effective masses", "method": {"name": "r²SCAN+rVV10 without spin–orbit coupling or phonons, as the bare bands' conductivity masses, averaged over each edge's carriers at 300 K", "program": "The DFT code and BoltzTraP2 26.3.1", "known_error": "We have no test on the edges of a gap that may lie between d levels, whose masses depend strongly on the functional."}, "notes": ["A carrier's mass is the harmonic mean over directions.", "The distance to the next band is the least at one k-point, among the states within 0.1 eV of the edge.", "Spin–orbit coupling on its heavy atoms can change the masses markedly.", "Spin–orbit coupling splits a degenerate valence top, and can make the holes' density-of-states mass lighter.", "Values are capped at 50 mₑ. A heavier mass is only rough, and the interpolation's noise can make it far too light.", "The calculated cell is nearly 2 copies of a smaller one. That folds the bands, so the next band can be the same one, brought from another wavevector."], "caution": "Some of these results are doubtful; see the notes after them.", "values": {"electron_mass_mₑ": 0.88, "electron_masses_by_direction_mₑ": {"in the ab plane": 0.79, "along c": 1.1}, "electron_density_of_states_mass_mₑ": 0.82, "effective_density_of_conduction_states_at_300_K_per_cm3": 1.9e+19, "distance_to_the_next_conduction_band_eV": 1.65, "hole_mass_mₑ": 2.8, "hole_masses_by_direction_mₑ": {"in the ab plane": 1.9, "along c": "over 50"}, "hole_density_of_states_mass_mₑ": 5.4, "effective_density_of_valence_states_at_300_K_per_cm3": 3.2e+20, "distance_to_the_next_valence_band_eV": 0.0}, "structure": {"cell": {"a": 6.86, "c": 9.892}, "sites": [["Tl", "4i", 0, 0.5, 0.2184], ["Rh", "1a", 0, 0, 0], ["Sb", "1d", 0.5, 0.5, 0.5], ["Cl", "2g", 0, 0, 0.2373], ["Cl", "2h", 0.5, 0.5, 0.2566], ["Cl", "4j", 0.2416, 0.2416, 0], ["Cl", "4k", 0.2544, 0.2544, 0.5]], "relaxed_in": "r²SCAN+rVV10", "starting_structure": "a guess, made by putting other elements into another crystal's structure, and relaxing or resizing it with learned potentials"}, "ground_state": {"method": "r²SCAN+rVV10", "program": "dft", "energy_above_hull_meV_per_atom": 0, "magnetic_order": "none"}, "notes_on_the_results": {"notes": ["Holes: 1.93 mₑ in the ab plane and 57 along c, with a harmonic mean of 2.85. Their density-of-states mass, with all bands and valleys, is 5.44 mₑ. Two bands meet at the edge, to within 5 meV.", "The gap of these bands, 0.52 eV, is well under HSE06's with spin–orbit coupling, 1.42, but HSE06 can overstate the gaps of such compounds, so either may be the nearer.", "The remaining notes are on the crystal's structure and ground state.", "In our tests on compounds of Rh, Ir, Pd, Pt or Au with oxygen or a halogen, so narrow a gap in r²SCAN+rVV10 was typically 45 to 65% narrower than HSE06's, which may itself be too wide."]}, "run_times": {"this_property": ["r²SCAN+rVV10 single point with band energies, 5 runs (18 atoms, 64 k-points): from 6 s (bands at 20 k-points) to 29 s (bands at 320 k-points) on 16 vCPUs (AMD EPYC), summing to 91 s.", "r²SCAN+rVV10 single point with band energies (18 atoms, 64 k-points, bands at 1 k-point): 16 s on 4 vCPUs (Intel Xeon).", "BoltzTraP2, band interpolation and Boltzmann transport (18 atoms, 4 bands, 225 irreducible k-points): 3 s on 4 vCPUs (AMD EPYC).", "Together these used 26 vCPU-minutes."]}}